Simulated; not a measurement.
{"formula": "Pd7Cu2", "space_group": "P-31m", "property": "plasma frequency and Fermi velocity", "method": {"name": "r²SCAN", "program": "The DFT code and BoltzTraP2 26.3.1", "known_error": "In our tests on 28 metals, its plasma frequencies missed the measured ones by 13% in the median and were mostly too high, most of all in the magnets Fe and FeSn, at 1.7 and 2.6 times the measured."}, "notes": ["The sums over the Fermi surface are at 300 K, without spin–orbit coupling. The plasma frequency is Drude's, unscreened. All electrons are taken to have one mean free path λ, which isn't calculated. Correlations that make electrons heavier are left out."], "caution": "Some of these results are doubtful; see the notes after them.", "structure": {"cell": {"a": 4.721, "c": 6.644}, "sites": [["Pd", "1a", 0, 0, 0], ["Pd", "6k", 0.3362, 0, 0.3259], ["Cu", "2c", "1/3", "2/3", 0]], "relaxed_in": "r²SCAN", "starting_structure": "a guess, made by putting other elements into a known structure and scaling its cell"}, "values": {"plasma_frequency_eV": 5.43, "rms_fermi_velocity_1e5_m_per_s": 3.55, "resistivity_times_mean_free_path_1e-16_ohm_m2": 7.55, "lowest_plasma_frequency_eV": 5.15, "highest_plasma_frequency_eV": 5.57, "resistivity_times_mean_free_path_along_best_axis_1e-16_ohm_m2": 7.18, "resistivity_times_mean_free_path_along_worst_axis_1e-16_ohm_m2": 8.42}, "ground_state": {"method": "r²SCAN", "program": "dft", "energy_above_hull_meV_per_atom": 13, "magnetic_order": "none"}, "notes_on_the_results": {"notes": ["The plasma frequency is 5.57 eV in the ab plane and 5.15 along c, with a root mean square of 5.43. On their own k-mesh, these sums have 1.28 states per eV and atom at the Fermi level.", "The resistivity times λ is 7.18 × 10⁻¹⁶ Ω m² in the ab plane and 8.42 along c, with a harmonic mean of 7.55.", "A check of the slopes at some points suggests that the interpolation makes the plasma frequency about 4% too low.", "The remaining notes are on the crystal's structure and ground state.", "Another structure of this formula, one built by analogy with a form of Pd₄Pt₃Cu₂, in space group C2/m, lies 7 meV per atom below the crystal."]}, "run_times": {"this_property": ["r²SCAN single point with band energies (9 atoms, 384 k-points, bands at 80 k-points): 36 s on 4 vCPUs (Intel Xeon).", "r²SCAN single point with band energies, 26 runs (9 atoms, 384 k-points): from 9 s (bands at 320 k-points) to 65 s (bands at 819 k-points) on 16 vCPUs, summing to 13 min.", "BoltzTraP2, band interpolation and Boltzmann transport, 4 runs (9 atoms, 12 bands): from 26 s (80 irreducible k-points) to 38 s (550 irreducible k-points) on 4 vCPUs (AMD EPYC), summing to 2.2 min.", "BoltzTraP2, band interpolation and Boltzmann transport, 2 runs (9 atoms, 12 bands): 94 s (3,456 irreducible k-points) and 12 min (9,826 irreducible k-points) on 32 vCPUs (AMD EPYC).", "Together these used 11 vCPU-hours."]}}